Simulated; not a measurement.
{"series": "Local modes of Ca_Al–H_i in α-Al₂O₃, by charge", "what_changes": "the charge", "about": "These values are gathered from the members' own records, and the series may have further members that aren't given here. A pair of members is compared in the methods that have both. The methods disagree on it if two put it in opposite orders, each by more than any stated margin, and it's otherwise too close to tell if one is within that margin. Signs are counted likewise. A percentage is null where the mean size is within the margin. Agreement between methods doesn't show that they're right.", "quantities": [{"quantity": "the harmonic wavenumber of the highest local vibrational mode of the defect's light atoms and their neighbours, in cm⁻¹", "methods_and_checks": ["Plane-wave PAW DFT in VASP, by finite displacements, in cells of 64 to 224 sites. Each method relaxes the defect itself, on one fixed lattice. A mode counts as local only outside the host's phonon bands, so a defect with none may still vibrate faster than one whose mode lies in a gap between them. Another method's value is for the mode that is highest in r²SCAN, though it may not be that method's own highest. It's r²SCAN's value times their ratio, which may be from a smaller cell or fewer k-points. A small v is a vacancy. For modes of H, r²SCAN passed a check against 43 measured lines, mostly stretches, in Si, Ge, III–V and II–VI compounds and oxides. Taking the anharmonic fundamental where one is given, it was 3.3% off on average and 12% at worst, and its changes between defects in one host were 15% off, with the right sign in all 61 that were over 3%. Ten of those stretches have only a harmonic value, which was 5% too high on average. With the same anharmonic shifts, HSE06 was about 4% off (mostly too high), PBEsol 6% (mostly too low) and RPBE 3%."], "members": [{"member": "0", "note": "In r²SCAN it lies 289% above the host's phonon bands. The light atom with the largest share is H (94%), which is nearest to O at 0.98 Å.", "r²SCAN": 3413.0, "HSE06": 3488.0, "PBEsol": 3131.0, "RPBE": 3290.0}, {"member": "+1", "note": "In r²SCAN it lies 260% above the host's phonon bands. The light atom with the largest share is H (94%), which is nearest to O at 0.99 Å and Ca at 2.14 Å.", "r²SCAN": 3157.0, "HSE06": 3256.0, "PBEsol": 2823.0, "RPBE": 3007.0}, {"member": "+2", "note": "In r²SCAN it lies 278% above the host's phonon bands. The light atom with the largest share is H (94%), which is nearest to O at 0.99 Å.", "r²SCAN": 3315.0, "HSE06": 3410.0, "PBEsol": 3024.0, "RPBE": 3190.0}], "agreement": {"margin": 10.0, "all methods": {"on_each_member's_sign": {"agree": 3, "disagree": 0}, "on_each_pair's_order": {"agree": 3, "disagree": 0}}, "HSE06 against r²SCAN": {"on_each_member's_sign": {"agree": 3, "disagree": 0}, "on_each_pair's_order": {"agree": 3, "disagree": 0}, "mean_difference": 89.7, "mean_absolute_difference_as_percent_of_the_mean_size": 2.7, "mean_absolute_difference_in_changes_between_members_as_percent_of_their_mean_size": 9.4}, "PBEsol against r²SCAN": {"on_each_member's_sign": {"agree": 3, "disagree": 0}, "on_each_pair's_order": {"agree": 3, "disagree": 0}, "mean_difference": -302.0, "mean_absolute_difference_as_percent_of_the_mean_size": 9.2, "mean_absolute_difference_in_changes_between_members_as_percent_of_their_mean_size": 20.3}, "RPBE against r²SCAN": {"on_each_member's_sign": {"agree": 3, "disagree": 0}, "on_each_pair's_order": {"agree": 3, "disagree": 0}, "mean_difference": -133.0, "mean_absolute_difference_as_percent_of_the_mean_size": 4.0, "mean_absolute_difference_in_changes_between_members_as_percent_of_their_mean_size": 10.5}}}]}